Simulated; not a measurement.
{"title": "Ordered monolayers of R–C≡CH (R = octyl) on Si(100)-(2×1), with one H on each dimer atom", "method": "Plane-wave PAW DFT in VASP 6.6.1, at 0 K with no vibrations. rev-vdW-DF2 relaxed the structures, and r²SCAN+rVV10, optB88-vdW and BEEF-vdW are single points on those. The three vdW-DFs use VASP's recommended PAW datasets at 500 eV, and r²SCAN+rVV10 harder ones at 600 eV. The single points have real-space projectors, a dipole correction and on a metal a finer mesh of k-points than the relaxations. Smearing is Gaussian, of 0.15 eV on a metal and otherwise 0.03, and energies are extrapolated to none. At each density, rigid molecules with extended chains were packed from random starts, the learned potential PET-MAD-S with D3 relaxed and varied the best of those, and DFT relaxed the lowest few. The free molecule is the lowest of up to four conformers, with its chain extended.", "known_errors": "This kind of calculation missed our marks against measured monolayers, each of which was compared at its measured density, or else at the one with the lowest energy per molecule. For 33 layers the change of work function was off by 0.5 to 0.6 eV (69 to 87%, by the functional), mostly too negative, which is about as poor as guessing one value. Only 8 of those were measured from a clean face, and there rev-vdW-DF2 was off by 0.4 eV (56%). The tilts of 22 were off by 23° (109%), mostly too large. The thicknesses of 13 were off by 18%, and the densities of 18 by 19%, both mostly too small. The energies are unchecked. A second, harder search of 55 random layers found a packing over 0.1 eV lower for 3 of them, by up to 0.3 eV (16%). It moved their changes of work function, which depend strongly on the packing, by about 0.14 eV (12%) on average, and by up to 1.6 eV. Finer k-points moved 16 layers' energies by at most 0.02 eV (0.3% on average). The layer is a perfect crystal with at most three molecules in its cell, on a flat face. So small a cell can space the heads unevenly, which overstates a layer's crowding. A real layer has disordered chains, domains and pinholes, and may rebuild the face, as thiolates do on Cu, Ag and Au by binding adatoms. The search started from the stated form of the head, with acidic protons free to move, so another form may be lower. No barrier to forming the layer, or to its falling apart, was calculated. The energies leave out the entropy that a gas loses on binding, and any solvent, so they don't by themselves say which density forms. ", "face": {"name": "Si(100)-(2×1), with one H on each dimer atom", "made": "The slab was cut from the bulk crystal, with 7 atomic layers and an H-capped back. The lowest 2 layers and their H are held. It keeps the lattice constants of r²SCAN+rVV10, and was relaxed again in each layer's own cell.", "caveat": "This is the flat monohydride, whereas a wafer that was last cleaned in HF is rougher and richer in H."}, "molecule": {"formula": "C₁₀H₁₈", "smiles": "C#CCCCCCCCC", "R": "octyl"}, "equation": "Si–H* + R–C≡CH → Si–CH=CHR*", "notation": "* marks what is on the face, and a negative energy is downhill from the clean face and the gas. A tilt is from the face's normal, and the thickness runs from the clean face's highest atom to each molecule's highest, both other than H, and is averaged over the cell's molecules. The change of work function is that of the vacuum level over the face, against that under the slab. It leaves out band bending.", "layers": [{"molecules_per_nm²": 3.38, "area_per_molecule_Å²": 29.5, "molecules_in_the_cell": 2, "k_points": "2×2", "energy_of_the_equation_per_molecule_eV": {"rev-vdW-DF2": -2.62, "r²SCAN+rVV10": -2.7, "optB88-vdW": -2.87, "BEEF-vdW": -2.37}, "energy_per_area_in_rev-vdW-DF2_eV_per_nm²": -8.9, "change_of_work_function_eV": {"rev-vdW-DF2": -0.91, "r²SCAN+rVV10": -0.93, "optB88-vdW": -0.9, "BEEF-vdW": -0.91}, "tilt_of_each_tail_degrees": [55, 54], "thickness_Å": 8.7, "gauche_bonds_within_the_cell's_tails": 0, "each_molecule's_bonds_to_the_face_Å": ["C–Si 1.87", "C–Si 1.87"], "packings_relaxed_with_the_potential": 80, "DFT's_other_packings_above_it_eV_per_molecule": [0.01, 0.04]}], "structure_of_one_layer": {"molecules_per_nm²": 3.38, "cell_Å": [[5.436, -5.436, 0.0], [5.436, 5.436, 0.0], [0.0, 0.0, 42.0]], "atoms_Å": ["Si -0.00 -0.00 1.93 held", "H 4.63 4.63 1.01 held", "H 0.81 0.81 1.01 held", "Si 5.44 0.00 1.93 held", "H 4.63 -0.80 1.00 held", "H 6.24 0.80 1.00 held", "Si 4.08 1.36 3.29 held", "Si 4.08 -4.08 3.29 held", "Si 2.74 -0.02 4.66", "Si 8.13 0.02 4.66", "Si 6.80 1.36 6.11", "Si 1.35 1.36 5.95", "Si 5.43 0.01 7.52", "Si 0.00 -0.01 7.29", "Si 4.16 -4.15 8.79", "Si 3.99 1.45 8.76", "Si 8.66 -0.50 10.02", "H 8.24 -0.10 11.42", "Si 2.24 0.49 10.05", "Si 2.72 2.72 1.93 held", "H 1.91 1.91 1.01 held", "H 3.52 3.52 1.01 held", "Si 2.72 -2.72 1.93 held", "H 7.35 1.91 1.00 held", "H 3.52 -1.91 1.00 held", "Si 1.36 -1.36 3.29 held", "Si 6.79 -1.36 3.29 held", "Si 5.46 2.69 4.66", "Si 5.41 -2.70 4.66", "Si 4.08 -1.36 6.12", "Si 4.08 4.08 5.95", "Si 2.72 -2.72 7.53", "Si 2.71 2.73 7.26", "Si 6.87 -1.43 8.77", "Si 6.72 4.15 8.80", "Si 5.98 -3.23 10.00", "H 5.61 -2.82 11.40", "Si 4.92 3.21 10.03", "C 5.33 2.51 11.71", "C 4.75 2.85 12.88", "C 4.98 2.17 14.20", "C 5.96 1.00 14.21", "C 6.18 0.46 15.62", "C 7.21 -0.66 15.72", "C 7.45 -1.10 17.17", "C 8.50 -2.20 17.31", "C 8.74 -2.63 18.76", "C 9.79 -3.73 18.89", "H 6.04 1.67 11.71", "H 4.02 3.67 12.90", "H 3.99 1.83 14.59", "H 5.31 2.93 14.93", "H 6.93 1.31 13.78", "H 5.58 0.19 13.55", "H 6.49 1.30 16.28", "H 5.21 0.11 16.04", "H 6.89 -1.52 15.11", "H 8.17 -0.31 15.28", "H 7.76 -0.22 17.77", "H 6.49 -1.44 17.61", "H 9.45 -1.86 16.87", "H 8.19 -3.08 16.72", "H 9.04 -1.75 19.35", "H 7.78 -2.97 19.20", "H 9.94 -4.04 19.94", "H 9.50 -4.63 18.32", "H 10.76 -3.40 18.50", "C 2.69 0.04 11.81", "C 2.79 -1.22 12.29", "C 3.07 -1.59 13.71", "C 4.15 -2.68 13.86", "C 4.36 -3.14 15.29", "C 5.41 -4.25 15.42", "C 5.65 -4.69 16.86", "C 6.71 -5.79 17.01", "C 6.94 -6.23 18.45", "C 8.00 -7.33 18.58", "H 2.86 0.87 12.51", "H 2.62 -2.07 11.61", "H 2.14 -1.97 14.17", "H 3.36 -0.69 14.29", "H 5.11 -2.30 13.45", "H 3.88 -3.54 13.22", "H 4.66 -2.28 15.92", "H 3.40 -3.50 15.71", "H 5.11 -5.12 14.81", "H 6.37 -3.90 14.98", "H 5.95 -3.82 17.47", "H 4.70 -5.05 17.30", "H 7.67 -5.43 16.57", "H 6.42 -6.67 16.40", "H 7.25 -5.35 19.06", "H 5.99 -6.57 18.89", "H 8.14 -7.63 19.63", "H 7.70 -8.23 18.01", "H 8.97 -7.00 18.19"]}, "run_times": ["rev-vdW-DF2 relaxation of a molecule in VASP, with the learned potential PET-MAD-S choosing the steps (28 atoms): 249 s on 32 vCPUs (AMD EPYC).", "single points of a molecule in VASP, in rev-vdW-DF2, optB88-vdW, BEEF-vdW (28 atoms): 320 s on 32 vCPUs (AMD EPYC).", "single points of a molecule in VASP, in r²SCAN+rVV10 (28 atoms): 280 s on 32 vCPUs (AMD EPYC).", "search over packings with the learned potential PET-MAD-S and D3 (96 atoms): 869 s on 32 vCPUs (AMD EPYC).", "rev-vdW-DF2 relaxation in VASP, with the learned potential PET-MAD-S choosing the steps, 3 runs (96 atoms): 752 to 1,438 s each on 32 vCPUs (AMD EPYC, Intel Xeon).", "rev-vdW-DF2 relaxation in VASP, with the learned potential PET-MAD-S choosing the steps, 3 runs (40 atoms): 499 to 786 s each on 16 vCPUs (AMD EPYC).", "single points in VASP, in rev-vdW-DF2, optB88-vdW, BEEF-vdW (96 atoms): 595 s on 32 vCPUs (AMD EPYC).", "single points in VASP, in r²SCAN+rVV10, 2 runs (40 to 96 atoms): 286 to 345 s each on 32 vCPUs (AMD EPYC, Intel Xeon).", "single points in VASP, in rev-vdW-DF2, with spin (96 atoms): 352 s on 32 vCPUs (AMD EPYC).", "single points in VASP, in rev-vdW-DF2, optB88-vdW, BEEF-vdW (40 atoms): 648 s on 16 vCPUs (AMD EPYC)."]}